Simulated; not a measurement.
{"material": "Pbcn MgTe₂O₅(010) on P6₃/m LaBr₃(10-11)", "family": "junctions of semiconductors and insulators", "design": {"substrate": "LaBr3", "film": "MgTe2O5", "fit": 1}, "method": "One abrupt interface between two stoichiometric slabs in vacuum, at 0 K, with the film strained to the substrate. Indices are on the axes of each space group's standard setting. Each crystal was relaxed beforehand in r²SCAN+rVV10 in VASP. The learned potential PET-MAD ranked its faces and endings, and with D3 chose the arrangement, and but for magnetic metals and some other magnets set the film's thinning and inner displacements and each slab's far face, which DFT holds as they are. r²SCAN+rVV10 in our DFT code (PAW, 480 eV, dipole correction) relaxed up to 6 Å on each side of the interface, and the same atoms of each slab alone, for up to three pairs of endings. The values are those of the pair with the highest work of separation less the cost of its two cuts, which is the potential's less what the bare slabs gain in DFT. Band edges are those of the unstrained bulk crystals in HSE06, plus any spin–orbit shift from r²SCAN in VASP, lined up by the atoms' potentials in each slab's middle, and followed to the interface along any field there.", "check_against_measurements": {"summary": "The valence offsets were compared with published measurements on 103 pairs, whatever face was measured, and the conduction offsets on 40, many of them derived from measured gaps. They were 0.91 and 0.93 eV off (root mean square). Half of the valence offsets were within 0.38 eV, but 19 missed by over 1 eV, and the worst by 3.9 eV. Sorted afterwards, those with a face that is said to be made neutral by a partly filled plane, or with a warning of a field, did no better than predicting no change, and those with a gap of over 6 eV were about 1.2 eV off. The work and the dipole are unchecked. About a fifth of the library was added after this comparison: most of its magnets, ordered alloys and semimetals, every crystal of over 24 atoms, and those with Pr, Nd or a noble gas.", "properties": {"valence offset": {"bar": "missed, with a mean error in a change of 0.92 eV, against a bar of 0.35 and 1.76 for predicting no change", "least_change_taken_as_resolved": "0.95 eV"}, "conduction offset": {"bar": "missed, with a mean error in a change of 0.70 eV, against a bar of 0.35 and 1.42 for predicting no change", "least_change_taken_as_resolved": "0.95 eV"}}}, "warnings": ["Only those faces of MgTe₂O₅ that have small cells were tried, so it may have one of lower energy.", "Nothing tests how far the two crystals would react in time, or whether this interface could be grown. Other faces, endings or oxygen contents can give very different values."], "caution": "Some of these results are doubtful; see the notes after them.", "substrate": {"formula": "LaBr3", "space_group": "P6_3/m", "lattice_lengths_A": [7.973, 7.973, 4.515], "face": "(10-11)", "cells_in_the_ending": 1, "outer_planes_before_relaxing": "Br, Br at 0.4 Å, LaBr at 1.3 Å, LaBr at 2.1 Å", "on_the_relaxed_bare_face": "each element's outermost atom lies at a depth of 0.0 Å for Br and 1.5 Å for La", "hse06_gap_eV": 4.4, "r2scan_rvv10_gap_without_spin_orbit_coupling_eV": 3.61, "spin_orbit_coupling_included": true, "bare_ionisation_energy_eV": 7.69, "bare_electron_affinity_eV": 3.29}, "film": {"formula": "MgTe2O5", "space_group": "Pbcn", "lattice_lengths_A": [7.217, 10.587, 5.939], "face": "(010)", "cells_in_the_ending": 1, "outer_planes_before_relaxing": "MgO₃, Te₂ at 1.0 Å, O₂ at 1.6 Å, O₂ at 2.5 Å", "on_the_relaxed_bare_face": "each element's outermost atom lies at a depth of 0.0 Å for O, 0.3 Å for Mg and 0.9 Å for Te", "note": "The lattice lengths are the unstrained crystal's, and the bare levels the strained film's.", "hse06_gap_eV": 3.27, "r2scan_rvv10_gap_without_spin_orbit_coupling_eV": 2.68, "spin_orbit_coupling_included": true, "bare_ionisation_energy_eV": 6.23, "bare_electron_affinity_eV": 2.96}, "fit": "3 cells of MgTe₂O₅(010) on 2 of LaBr₃(10-11), with [10-1] along [11-2-3], in 131.6 Å² and 272 atoms; the film is strained by +4.5% and −2.1% in the plane and −1.4% along its normal", "values": {"valence_offset_eV": 0.89, "conduction_offset_eV": -0.24, "work_of_separation_J_per_m2": 0.47, "shortest_distance_across_A": 2.35, "interface_dipole_eV": -0.57, "alignment": "straddling (type I), with the lower conduction edge in MgTe₂O₅ and the higher valence edge in MgTe₂O₅"}, "standard_errors": {}, "definitions": {"valence_offset_eV": "The film's valence edge less the substrate's.", "conduction_offset_eV": "The film's conduction edge less the substrate's.", "work_of_separation_J_per_m2": "The energy to part the interface into two relaxed slabs, with the film still strained.", "shortest_distance_across_A": "The shortest distance between an atom of the substrate and one of the film.", "interface_dipole_eV": "How far joining raises the film's levels against the substrate's, from where a common vacuum level puts them."}, "search": ["the learned potential PET-MAD, with D3's dispersion, relaxed 32 placings, and has a work of separation of 0.49 J/m² for this one", "LaBr₃ ends, before relaxing and in one cell of its face, in Br, Br at 0.4 Å, LaBr at 1.3 Å, LaBr at 2.1 Å", "MgTe₂O₅ ends, before relaxing and in one cell of its face, in MgO₃, Te₂ at 1.0 Å, O₂ at 1.6 Å, O₂ at 2.5 Å"], "other_endings": [], "bonding": "shortest distance across 2.35 Å (O–La, the film's atom first); contacts within 1.17 times their covalent radii and 0.7 Å of both atoms' shortest: O–La 3.0 per nm² at 2.35–3.18 Å, Mg–Br 4.6 per nm² at 2.51–2.78 Å", "structure": {"cell_A": [[-3.987, 8.25, 0.0], [-11.96, -8.25, 0.0], [0.0, 0.0, 53.76]], "symbols": "Br Br Br La La Br Br Br Br Br Br La La Br Br Br Br Br Br La La Br Br Br Br Br Br La La Br Br Br Br Br Br La La Br Br Br Br Br Br La La Br Br Br Br Br Br La La Br Br Br Br Br Br La La Br Br Br Br Br Br La La Br Br Br Br Br Br La La Br Br Br Mg O O O Te Te O O O O Te Te O O O Mg Mg O O O Te Te O O O O Te Te O O O Mg Mg O O O Te Te O O O O Te Te O O O Mg Mg O O O Te Te O O O O Te Te O O O Mg Mg O O O Te Te O O O O Te Te O O O Mg Mg O O O Te Te O O O O Te Te O O O Mg Mg O O O Te Te O O O O Te Te O O O Mg Mg O O O Te Te O O O O Te Te O O O Mg Mg O O O Te Te O O O O Te Te O O O Mg Mg O O O Te Te O O O O Te Te O O O Mg Mg O O O Te Te O O O O Te Te O O O Mg Mg O O O Te Te O O O O Te Te O O O Mg", "substrate_atoms": 80, "positions_from_the_learned_potential_A": [[-5.82, 4.46, 7.12], [-7.48, 0.73, 7.24], [-13.12, -2.57, 7.8], [-3.96, 6.22, 8.64], [-11.93, -5.15, 9.09], [-3.11, 3.25, 9.34], [-1.29, 0.31, 10.14], [-10.11, -3.14, 10.59], [-5.91, 1.53, 10.82], [-14.63, -1.96, 11.36], [-12.8, -4.92, 12.08], [-3.99, 3.62, 12.29], [-11.96, -7.78, 12.91], [-3.14, 0.77, 13.1], [-9.23, -2.19, 13.86], [-6.09, 2.6, 14.3], [-13.84, -0.96, 14.67], [-2.73, 3.83, 15.1], [-0.85, 0.86, 15.86], [-3.99, 1.16, 16.06], [-3.99, 6.25, 16.69], [-11.11, -1.7, 16.88], [-5.25, 3.59, 17.64], [-6.09, 0.13, 18.08], [-13.84, -3.44, 18.45], [-2.73, 1.36, 18.88], [-8.82, -1.61, 19.64], [-11.96, -1.31, 19.84], [-4.11, 3.77, 20.41], [-10.99, -4.26, 20.54], [-5.3, 1.0, 21.41], [-14.12, -2.37, 21.93], [-2.09, 2.34, 21.98], [-10.94, -1.39, 22.93], [-4.98, 3.94, 23.38], [-11.94, -4.14, 23.29], [-3.89, 1.2, 24.25], [-6.86, 1.34, 24.8], [-4.14, 6.68, 25.15], [-2.03, 3.54, 25.34], [-9.81, -3.79, 7.12], [-11.46, -7.52, 7.24], [-5.15, -2.57, 7.8], [-7.95, -2.03, 8.64], [-7.95, 3.1, 9.09], [-11.09, 3.25, 9.34], [-9.27, 0.31, 10.14], [-6.13, 5.11, 10.59], [-9.89, -6.72, 10.82], [-6.66, -1.96, 11.36], [-8.82, 3.33, 12.08], [-7.97, -4.63, 12.29], [-7.97, 0.47, 12.91], [-11.11, 0.77, 13.1], [-5.25, 6.06, 13.86], [-10.08, -5.65, 14.3], [-5.86, -0.96, 14.67], [-6.71, -4.42, 15.1], [-8.82, 0.86, 15.86], [-11.96, 1.16, 16.06], [-7.97, -2.0, 16.69], [-3.14, -1.7, 16.88], [-9.23, -4.66, 17.64], [-14.07, 0.13, 18.08], [-5.86, -3.44, 18.45], [-10.7, 1.36, 18.88], [-4.83, 6.64, 19.64], [-3.99, -1.31, 19.84], [-7.83, -4.57, 20.46], [-7.16, 4.06, 20.6], [-13.0, 1.1, 21.47], [-6.13, -2.47, 21.94], [-9.76, 2.33, 22.31], [-2.7, -1.22, 22.61], [-9.37, -4.26, 24.7], [-7.96, 4.21, 23.56], [-13.49, -0.14, 25.01], [-11.66, -6.99, 23.7], [-4.8, -1.7, 25.22], [-10.95, 1.17, 25.41], [-4.51, 2.69, 46.33], [-2.52, -1.43, 46.63], [-5.46, -1.78, 46.64], [-3.56, 7.16, 46.63], [-3.98, -2.39, 45.7], [-1.05, -0.48, 45.69], [-6.11, -3.91, 45.1], [-5.57, 3.78, 45.1], [-3.97, -1.31, 44.15], [-5.05, 6.68, 44.15], [-6.96, -4.58, 43.57], [-4.71, 4.45, 43.57], [-9.39, 3.32, 42.6], [-6.27, 4.81, 42.6], [-4.51, 2.69, 42.63], [-2.52, -1.44, 42.5], [-7.83, 4.07, 41.4], [-3.19, 5.44, 41.33], [-4.98, 7.51, 41.24], [-4.05, -2.13, 41.25], [-15.36, -1.1, 40.3], [-5.62, -1.77, 40.3], [-6.45, 3.85, 39.79], [-9.23, 4.28, 39.79], [-4.31, 6.31, 38.88], [-4.71, -0.94, 38.88], [-6.32, 5.03, 38.33], [-9.34, 3.11, 38.33], [-4.93, 4.22, 37.41], [-6.75, -4.33, 37.42], [-7.84, 4.07, 37.36], [-3.18, 5.44, 37.34], [-4.51, 2.69, 36.09], [-2.52, -1.44, 36.07], [-5.42, -1.58, 36.01], [-3.6, 6.97, 36.02], [-4.03, -2.39, 35.1], [-1.01, -0.48, 35.1], [-6.04, -3.69, 34.55], [-5.64, 3.56, 34.55], [-3.9, -1.22, 33.64], [-5.11, 6.6, 33.64], [-6.94, -4.52, 33.13], [-4.73, 4.4, 33.13], [-9.36, 3.37, 32.19], [-6.3, 4.76, 32.19], [-4.51, 2.69, 32.1], [-2.52, -1.43, 32.03], [-7.83, 4.07, 30.94], [-3.24, 5.37, 30.88], [-4.94, 7.54, 30.82], [-4.06, -2.14, 30.82], [-15.34, -1.15, 29.88], [-5.6, -1.78, 29.83], [-6.38, 3.88, 29.37], [-9.11, 4.24, 29.28], [-4.23, 6.39, 28.38], [-4.74, -0.85, 28.41], [-6.3, 4.83, 27.74], [-9.3, 3.1, 27.79], [-4.81, 3.99, 27.05], [-6.67, -4.24, 26.94], [-7.74, 3.89, 26.75], [-3.21, 5.29, 27.0], [-7.17, -2.81, 46.33], [-9.16, 1.32, 46.63], [-12.11, 0.97, 46.64], [-6.22, 1.66, 46.63], [-10.62, 0.36, 45.7], [-7.7, 2.27, 45.69], [-12.75, -1.16, 45.1], [-8.23, -1.72, 45.1], [-10.61, 1.44, 44.15], [-7.71, 1.18, 44.15], [-13.61, -1.83, 43.57], [-7.37, -1.05, 43.57], [-12.05, -2.18, 42.6], [-8.92, -0.69, 42.6], [-7.17, -2.81, 42.63], [-9.16, 1.31, 42.5], [-10.49, -1.43, 41.4], [-5.84, -0.06, 41.33], [-7.63, 2.01, 41.24], [-10.69, 0.62, 41.25], [-6.06, 1.65, 40.3], [-12.26, 0.98, 40.3], [-9.1, -1.65, 39.79], [-11.89, -1.22, 39.79], [-6.97, 0.81, 38.88], [-11.35, 1.81, 38.88], [-8.98, -0.47, 38.33], [-12.0, -2.39, 38.33], [-7.59, -1.28, 37.41], [-13.4, -1.58, 37.42], [-10.49, -1.43, 37.36], [-5.84, -0.06, 37.34], [-7.17, -2.81, 36.09], [-9.16, 1.31, 36.07], [-12.07, 1.17, 36.01], [-6.26, 1.47, 36.02], [-10.67, 0.36, 35.1], [-7.65, 2.27, 35.1], [-12.68, -0.94, 34.55], [-8.3, -1.94, 34.55], [-10.55, 1.53, 33.64], [-7.77, 1.1, 33.64], [-13.59, -1.77, 33.13], [-7.39, -1.1, 33.13], [-12.02, -2.13, 32.19], [-8.96, -0.74, 32.19], [-7.17, -2.81, 32.1], [-9.16, 1.32, 32.03], [-10.5, -1.45, 30.95], [-5.96, -0.11, 30.85], [-7.61, 2.05, 30.84], [-10.72, 0.57, 30.82], [-6.07, 1.67, 29.86], [-12.27, 1.0, 29.86], [-9.08, -1.66, 29.39], [-11.92, -1.4, 29.26], [-6.93, 1.06, 28.32], [-11.41, 1.92, 28.47], [-9.07, -0.6, 27.8], [-11.91, -2.56, 27.81], [-7.57, -1.29, 27.01], [-13.25, -1.76, 26.7], [-10.4, -1.72, 26.87], [-5.97, -0.08, 27.0], [-13.81, -0.06, 46.33], [-11.82, -4.18, 46.63], [-2.8, 3.72, 46.64], [-8.87, -3.84, 46.63], [-13.28, -5.14, 45.7], [-10.35, -3.23, 45.69], [-3.45, 1.59, 45.1], [-10.88, -7.22, 45.1], [-13.27, -4.06, 44.15], [-10.37, -4.32, 44.15], [-4.31, 0.92, 43.57], [-10.03, -6.55, 43.57], [-2.75, 0.57, 42.6], [-11.58, -6.19, 42.6], [-13.82, -0.06, 42.63], [-11.82, -4.19, 42.5], [-1.19, 1.32, 41.4], [-8.5, -5.56, 41.33], [-10.29, -3.49, 41.24], [-13.35, -4.88, 41.25], [-8.72, -3.85, 40.3], [-2.96, 3.73, 40.3], [-11.76, -7.15, 39.79], [-2.58, 1.53, 39.79], [-9.63, -4.69, 38.88], [-14.01, -3.69, 38.88], [-11.64, -5.97, 38.33], [-2.7, 0.36, 38.33], [-10.25, -6.78, 37.41], [-4.09, 1.17, 37.42], [-1.19, 1.32, 37.36], [-8.5, -5.56, 37.34], [-13.81, -0.06, 36.09], [-11.82, -4.19, 36.07], [-2.76, 3.92, 36.01], [-8.92, -4.03, 36.02], [-13.33, -5.14, 35.1], [-10.31, -3.23, 35.1], [-3.38, 1.81, 34.55], [-10.96, -7.44, 34.55], [-13.21, -3.97, 33.64], [-10.43, -4.4, 33.64], [-4.29, 0.98, 33.13], [-10.05, -6.6, 33.13], [-2.71, 0.62, 32.19], [-11.62, -6.24, 32.19], [-13.81, -0.06, 32.1], [-11.82, -4.18, 32.03], [-1.16, 1.29, 30.95], [-8.66, -5.62, 30.88], [-10.3, -3.48, 30.8], [-13.38, -4.96, 30.83], [-8.76, -3.85, 29.82], [-2.96, 3.68, 29.86], [-11.6, -7.08, 29.32], [-2.58, 1.39, 29.23], [-9.62, -4.54, 28.29], [-14.01, -3.73, 28.43], [-11.61, -6.19, 27.68], [-2.63, 0.17, 27.81], [-10.08, -6.95, 26.84], [-3.88, 0.95, 26.6], [-1.05, 0.96, 26.88], [-8.36, -5.36, 26.93]], "relaxed_positions_A": [[-5.82, 4.46, 7.12], [-7.48, 0.73, 7.24], [-13.12, -2.57, 7.8], [-3.96, 6.22, 8.64], [-11.93, -5.15, 9.09], [-3.11, 3.25, 9.34], [-1.29, 0.31, 10.14], [-10.11, -3.14, 10.59], [-5.91, 1.53, 10.82], [-14.63, -1.96, 11.36], [-12.8, -4.92, 12.08], [-3.99, 3.62, 12.29], [-11.96, -7.78, 12.91], [-3.14, 0.77, 13.1], [-9.23, -2.19, 13.86], [-6.09, 2.6, 14.3], [-13.84, -0.96, 14.67], [-2.73, 3.83, 15.1], [-0.85, 0.86, 15.86], [-3.99, 1.16, 16.06], [-3.99, 6.25, 16.69], [-11.11, -1.7, 16.88], [-5.25, 3.59, 17.64], [-6.09, 0.13, 18.08], [-13.84, -3.44, 18.45], [-2.73, 1.36, 18.88], [-8.82, -1.61, 19.64], [-11.96, -1.31, 19.84], [-4.11, 3.77, 20.42], [-11.01, -4.27, 20.52], [-5.34, 1.01, 21.4], [-14.13, -2.36, 21.94], [-2.1, 2.33, 21.98], [-10.93, -1.38, 22.91], [-4.99, 3.96, 23.39], [-11.94, -4.12, 23.28], [-3.92, 1.2, 24.25], [-6.9, 1.34, 24.81], [-4.18, 6.69, 25.2], [-2.01, 3.56, 25.33], [-9.81, -3.79, 7.12], [-11.46, -7.52, 7.24], [-5.15, -2.57, 7.8], [-7.95, -2.03, 8.64], [-7.95, 3.1, 9.09], [-11.09, 3.25, 9.34], [-9.27, 0.31, 10.14], [-6.13, 5.11, 10.59], [-9.89, -6.72, 10.82], [-6.66, -1.96, 11.36], [-8.82, 3.33, 12.08], [-7.97, -4.63, 12.29], [-7.97, 0.47, 12.91], [-11.11, 0.77, 13.1], [-5.25, 6.06, 13.86], [-10.08, -5.65, 14.3], [-5.86, -0.96, 14.67], [-6.71, -4.42, 15.1], [-8.82, 0.86, 15.86], [-11.96, 1.16, 16.06], [-7.97, -2.0, 16.69], [-3.14, -1.7, 16.88], [-9.23, -4.66, 17.64], [-14.07, 0.13, 18.08], [-5.86, -3.44, 18.45], [-10.7, 1.36, 18.88], [-4.83, 6.64, 19.64], [-3.99, -1.31, 19.84], [-7.83, -4.57, 20.46], [-7.17, 4.06, 20.6], [-13.0, 1.11, 21.44], [-6.15, -2.46, 21.95], [-9.74, 2.32, 22.29], [-2.7, -1.2, 22.61], [-9.39, -4.21, 24.74], [-7.97, 4.21, 23.58], [-13.49, -0.15, 25.08], [-11.61, -6.97, 23.7], [-4.83, -1.71, 25.21], [-10.94, 1.2, 25.38], [-4.51, 2.69, 46.34], [-2.51, -1.43, 46.65], [-5.46, -1.78, 46.65], [-3.56, 7.16, 46.65], [-3.98, -2.39, 45.72], [-1.05, -0.48, 45.71], [-6.1, -3.91, 45.11], [-5.56, 3.78, 45.11], [-3.96, -1.31, 44.16], [-5.05, 6.68, 44.16], [-6.96, -4.58, 43.58], [-4.71, 4.45, 43.58], [-9.39, 3.32, 42.61], [-6.26, 4.81, 42.61], [-4.51, 2.69, 42.64], [-2.51, -1.44, 42.51], [-7.83, 4.07, 41.42], [-3.18, 5.44, 41.35], [-4.97, 7.51, 41.26], [-4.04, -2.13, 41.27], [-15.36, -1.1, 40.32], [-5.61, -1.77, 40.32], [-6.44, 3.85, 39.8], [-9.22, 4.28, 39.81], [-4.31, 6.31, 38.89], [-4.7, -0.94, 38.89], [-6.32, 5.03, 38.35], [-9.34, 3.11, 38.35], [-4.93, 4.22, 37.43], [-6.75, -4.33, 37.43], [-7.83, 4.07, 37.38], [-3.18, 5.44, 37.35], [-4.51, 2.69, 36.11], [-2.51, -1.44, 36.08], [-5.42, -1.58, 36.03], [-3.6, 6.97, 36.03], [-4.02, -2.39, 35.11], [-1.01, -0.48, 35.11], [-6.03, -3.69, 34.57], [-5.64, 3.56, 34.57], [-3.9, -1.22, 33.65], [-5.11, 6.6, 33.66], [-6.94, -4.52, 33.14], [-4.73, 4.4, 33.14], [-9.35, 3.37, 32.2], [-6.3, 4.76, 32.2], [-4.51, 2.69, 32.12], [-2.51, -1.43, 32.04], [-7.82, 4.07, 30.94], [-3.2, 5.39, 30.9], [-4.93, 7.54, 30.82], [-4.06, -2.13, 30.83], [-15.33, -1.15, 29.9], [-5.59, -1.76, 29.85], [-6.38, 3.89, 29.36], [-9.12, 4.24, 29.27], [-4.21, 6.36, 28.42], [-4.73, -0.86, 28.42], [-6.28, 4.83, 27.74], [-9.28, 3.11, 27.78], [-4.8, 3.99, 27.06], [-6.64, -4.25, 26.93], [-7.73, 3.91, 26.74], [-3.19, 5.28, 27.02], [-7.16, -2.81, 46.34], [-9.16, 1.32, 46.65], [-12.1, 0.97, 46.65], [-6.21, 1.66, 46.65], [-10.62, 0.36, 45.72], [-7.69, 2.27, 45.71], [-12.75, -1.16, 45.11], [-8.22, -1.72, 45.11], [-10.61, 1.44, 44.16], [-7.71, 1.18, 44.16], [-13.6, -1.83, 43.58], [-7.37, -1.05, 43.58], [-12.05, -2.18, 42.61], [-8.92, -0.69, 42.61], [-7.17, -2.81, 42.64], [-9.16, 1.31, 42.51], [-10.49, -1.43, 41.42], [-5.84, -0.06, 41.35], [-7.63, 2.01, 41.26], [-10.69, 0.62, 41.27], [-6.06, 1.65, 40.32], [-12.26, 0.98, 40.32], [-9.1, -1.65, 39.8], [-11.88, -1.22, 39.81], [-6.97, 0.81, 38.89], [-11.35, 1.81, 38.89], [-8.98, -0.47, 38.35], [-11.99, -2.39, 38.35], [-7.58, -1.28, 37.43], [-13.39, -1.58, 37.43], [-10.49, -1.43, 37.38], [-5.83, -0.06, 37.35], [-7.17, -2.81, 36.11], [-9.16, 1.31, 36.08], [-12.06, 1.17, 36.03], [-6.26, 1.47, 36.03], [-10.67, 0.36, 35.11], [-7.65, 2.27, 35.11], [-12.68, -0.94, 34.57], [-8.3, -1.94, 34.57], [-10.54, 1.53, 33.65], [-7.77, 1.1, 33.66], [-13.58, -1.77, 33.14], [-7.39, -1.1, 33.14], [-12.01, -2.13, 32.2], [-8.96, -0.74, 32.2], [-7.16, -2.81, 32.12], [-9.16, 1.32, 32.04], [-10.5, -1.45, 30.95], [-5.93, -0.1, 30.87], [-7.6, 2.05, 30.85], [-10.73, 0.57, 30.83], [-6.06, 1.67, 29.88], [-12.26, 1.02, 29.87], [-9.09, -1.64, 29.37], [-11.96, -1.4, 29.28], [-6.9, 1.05, 28.35], [-11.38, 1.89, 28.47], [-9.08, -0.58, 27.81], [-11.9, -2.56, 27.83], [-7.59, -1.27, 27.01], [-13.25, -1.79, 26.73], [-10.44, -1.67, 26.9], [-5.97, -0.09, 27.01], [-13.81, -0.06, 46.34], [-11.82, -4.18, 46.65], [-2.8, 3.72, 46.65], [-8.87, -3.84, 46.65], [-13.28, -5.14, 45.72], [-10.35, -3.23, 45.71], [-3.45, 1.59, 45.11], [-10.88, -7.22, 45.11], [-13.26, -4.06, 44.16], [-10.37, -4.32, 44.16], [-4.3, 0.92, 43.58], [-10.03, -6.55, 43.58], [-2.75, 0.57, 42.61], [-11.58, -6.19, 42.61], [-13.81, -0.06, 42.64], [-11.82, -4.19, 42.51], [-1.18, 1.32, 41.42], [-8.5, -5.56, 41.35], [-10.29, -3.49, 41.26], [-13.35, -4.88, 41.27], [-8.71, -3.85, 40.32], [-2.95, 3.73, 40.32], [-11.76, -7.15, 39.8], [-2.58, 1.53, 39.81], [-9.62, -4.69, 38.89], [-14.0, -3.69, 38.89], [-11.63, -5.97, 38.35], [-2.69, 0.36, 38.35], [-10.24, -6.78, 37.43], [-4.09, 1.17, 37.43], [-1.19, 1.32, 37.38], [-8.49, -5.56, 37.35], [-13.81, -0.06, 36.11], [-11.82, -4.19, 36.08], [-2.76, 3.92, 36.03], [-8.91, -4.03, 36.03], [-13.33, -5.14, 35.11], [-10.31, -3.23, 35.11], [-3.38, 1.81, 34.57], [-10.95, -7.44, 34.57], [-13.2, -3.97, 33.65], [-10.42, -4.4, 33.66], [-4.28, 0.98, 33.14], [-10.04, -6.6, 33.14], [-2.71, 0.62, 32.2], [-11.61, -6.24, 32.2], [-13.81, -0.06, 32.12], [-11.81, -4.18, 32.04], [-1.16, 1.3, 30.95], [-8.61, -5.59, 30.89], [-10.29, -3.48, 30.81], [-13.39, -4.96, 30.85], [-8.75, -3.84, 29.84], [-2.95, 3.69, 29.88], [-11.61, -7.05, 29.32], [-2.61, 1.39, 29.22], [-9.59, -4.55, 28.32], [-13.99, -3.77, 28.45], [-11.61, -6.17, 27.68], [-2.61, 0.18, 27.81], [-10.08, -6.94, 26.87], [-3.86, 0.93, 26.59], [-1.05, 0.98, 26.91], [-8.34, -5.37, 26.94]], "largest_force_eV_per_A": 0.047}, "notes_on_the_results": {"warnings": ["The joined cell has rearranged, moving an atom of Br in LaBr₃ by 2.9 Å, and another search could end elsewhere.", "The crystals have begun to react or mix, and the values include that. These atoms have lost at least half of their shortest bonds to their own crystal, and are bonded to the other: 3 Br of LaBr₃ (from La to Mg)."]}, "run_times": ["structure search with the learned potential PET-MAD and D3 (272 atoms): 1,529 s on 16 vCPUs (AMD EPYC).", "r²SCAN+rVV10 potentials and edges of a bulk crystal in our DFT code, 2 runs (8 to 32 atoms): 8 s each on 16 vCPUs (AMD EPYC).", "HSE06 band edges of a bulk crystal in our DFT code (8 atoms): 10 s on 16 vCPUs (AMD EPYC).", "HSE06 band edges of a bulk crystal in our DFT code (32 atoms): 12 s on 60 vCPUs (AMD EPYC).", "r²SCAN+rVV10 relaxation of a slab in our DFT code, 3 runs (80 to 272 atoms): 90 to 1,190 s each on 16 vCPUs (AMD EPYC, Intel Xeon).", "r²SCAN+rVV10 single point of a slab in our DFT code (272 atoms): 316 s on 60 vCPUs (Intel Xeon).", "r²SCAN+rVV10 single point of a slab in our DFT code, 2 runs (80 to 192 atoms): 60 to 224 s each on 16 vCPUs (AMD EPYC)."]}